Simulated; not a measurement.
{"series": "On CuBr(110), one Cu atom takes one CO after another", "what_changes": "their number", "about": "These values are gathered from the members' own records, and the series may have further members that aren't given here. A pair of members is compared in the methods that have both. The methods disagree on it if two put it in opposite orders, each by more than any stated margin, and it's otherwise too close to tell if one is within that margin. Signs are counted likewise. A percentage is null where the mean size is within the margin. Agreement between methods doesn't show that they're right.", "quantities": [{"quantity": "the energy to take up the last ligand, in eV"}, {"quantity": "the energy for the atom to leave with its ligands, in eV"}, {"quantity": "the energy of the whole removal from this site, in eV"}, {"quantity": "the energy of the whole removal from the bulk crystal, in eV", "methods_and_checks": ["A model of a step in thermal atomic layer etching. Materials and reagents are varied systematically, so this pair needn't be a known or workable etch. Each value is the energy of its equation's right side less the left, so a large positive one is a very unfavourable step. What isn't in square brackets is a gas. Each gas is the one written molecule, though some would condense or form dimers, as those of Al and Ga do strongly. Plane-wave PAW DFT, with no zero-point terms. Learned potentials proposed the structures, r²SCAN+rVV10 converged them, and any other method is a single point on those. RPBE has no dispersion term, so can put a state that dispersion binds, as it does a large adsorbed molecule, far too high. This sort of step hasn't been checked against measurements on surfaces. With two or more ligands on the atom, one search alone can miss a far lower form. "], "agreement": {"margin": 0.03, "all methods but RPBE": {"on_each_pair's_order": {"agree": 1, "disagree": 0}}, "all methods": {"on_each_pair's_order": {"agree": 1, "disagree": 0}}, "HSE06-D3(BJ) against r²SCAN+rVV10": {"on_each_pair's_order": {"agree": 1, "disagree": 0}, "mean_difference": 0.605, "mean_absolute_difference_as_percent_of_the_mean_size": 201.7}, "rev-vdW-DF2 against r²SCAN+rVV10": {"on_each_pair's_order": {"agree": 1, "disagree": 0}, "mean_difference": -0.14, "mean_absolute_difference_as_percent_of_the_mean_size": 46.7}, "ωB97M-V against r²SCAN+rVV10": {"on_each_pair's_order": {"agree": 1, "disagree": 0}, "mean_difference": 0.63, "mean_absolute_difference_as_percent_of_the_mean_size": 210.0}, "RPBE against r²SCAN+rVV10": {"on_each_pair's_order": {"agree": 1, "disagree": 0}, "mean_difference": -0.715, "mean_absolute_difference_as_percent_of_the_mean_size": 238.3}}}]}